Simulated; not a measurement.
{"formula": "Hf3Rh2Si3", "space_group": "Cmcm", "property": "orbital make-up of the electronic states", "method": {"name": "r²SCAN, with Löwdin's projections of the states", "program": "our DFT code", "known_error": "In our tests on 61 crystals, our DFT code and VASP agreed within 0.05 eV on a centre and 1 point on a share nine times in ten, but another choice of orbitals often changes a share by 10 to 60% of itself, and typically moves a centre by 0.1 eV, or by 0.3 for an early metal's d and 0.7 for a metal's p."}, "notes": ["Our DFT code projects the states on free atoms' orbitals, made orthogonal by Löwdin's method, and our own script averages over energy, so counts and shares are approximate.", "A shell's centre is the mean energy of the middle 80% of its filled states, over all its element's atoms, and its marks are the means around their 10% and 90% points. Its count includes its share of the bonds, so a formally empty shell has one too.", "Energies are from the Fermi level, and states are counted down to −12 eV, or −17 for Hf 5d and Si 3p. A shell may have gaps between its marks, so its centre is a mean and needn't be a level. Weight in a distant band can pull a mark far out, and the centre too.", "Densities of states are of both spins, and are converged to about 5%, except beside narrow peaks and in dips. Those at the Fermi level are averaged over about 0.1 eV, so beside a steep edge they take in its tail.", "The rest of the states lies in shells that aren't named, such as most elements' outer s, or in no orbital, as between the atoms. Most metals' empty p shells aren't projected on, so their neighbours' counts and shares take in part of that weight.", "These states are calculated without spin–orbit coupling, which would split Hf 5d."], "values": {"filled_shells": {"Hf 5d": {"electrons_per_atom": 3.1, "centre_eV": -2.47, "lower_mark_eV": -6.9, "upper_mark_eV": -0.3}, "Rh 4d": {"electrons_per_atom": 8.3, "centre_eV": -3.37, "lower_mark_eV": -5.5, "upper_mark_eV": -1.2}, "Si 3p": {"electrons_per_atom": 2.9, "centre_eV": -3.81, "lower_mark_eV": -6.6, "upper_mark_eV": -1.1}}, "states_at_the_fermi_level_per_eV_per_atom": 0.55, "mean_states_per_eV_per_atom_in_ranges_from_the_fermi_level": {"−1.5 to 0 eV": 0.6, "−0.3 to 0 eV": 0.61, "0 to 0.3 eV": 0.47, "0 to 1.5 eV": 0.36}, "shares_at_the_fermi_level_percent": {"Hf 5d": 55, "Rh 4d": 26, "Si 3p": 13, "the rest": 6}, "states_at_the_fermi_level_per_eV_per_atom_of_its_element": {"Hf 5d": 0.8, "Rh 4d": 0.58, "Si 3p": 0.19}}, "structure": {"cell": {"a": 3.89, "b": 10.271, "c": 12.905}, "sites": [["Hf", "4c", 0, 0.1386, 0.25], ["Hf", "8f", 0, 0.4295, 0.1188], ["Rh", "8f", 0, 0.2783, 0.583], ["Si", "4c", 0, 0.842, 0.25], ["Si", "8f", 0, 0.1022, 0.042]], "relaxed_in": "r²SCAN", "starting_structure": "a guess, made by putting other elements into another crystal's structure, and relaxing or resizing it with learned potentials"}, "ground_state": {"method": "r²SCAN", "program": "our DFT code", "energy_above_hull_meV_per_atom": 14, "magnetic_order": "none"}, "notes_on_the_results": {"notes": ["Within 1.5 eV of the Fermi level the density of states, per eV and atom and averaged over about 0.1 eV, is highest (0.80) at the lower end of that range. Within 1.5 eV of the Fermi level it is lowest (0.28) at +0.75 eV."]}, "run_times": {"this_property": ["Our DFT code, r²SCAN single point with density of states (16 atoms, 300 k-points, 1,620-point k-mesh for the density of states): 2.0 min on 16 vCPUs (Intel Xeon)."]}}